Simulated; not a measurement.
{"series": "Defects on a site of Zr in polar Hf0.5Zr0.5O2 with its cations ordered, at the charge -1", "what_changes": "the guest", "about": "These values are gathered from the members' own records, and the series may have further members that aren't given here. A pair of members is compared in the methods that have both. The methods disagree on it if two put it in opposite orders, each by more than any stated margin, and it's otherwise too close to tell if one is within that margin. Signs are counted likewise. A percentage is null where the mean size is within the margin. Agreement between methods doesn't show that they're right.", "quantities": [{"quantity": "the relaxation volume with the Fermi level tied to the valence band's edge, in Å³", "methods_and_checks": ["Plane-wave PAW DFT, from supercells' stresses, with each method on its own lattice. Against measurements, and as a share of their mean size, HSE06 missed the volumes of 12 dopants in Si, Ge, GaAs and diamond by 20% on average, the pressure shifts of 16 levels in Si, Ge, GaAs and InP by 19%, and the traceless dipoles of 6 defects in Si and diamond by 26%, with every clear sign right. Most of those levels' shifts are largely the band's own. No other host was checked, and so no oxide or nitride."], "members": [{"member": "Al on a site of Zr", "HSE06": -2.3, "DD-r²SCAN": -2.6, "r²SCAN": -2.5}, {"member": "La on a site of Zr", "HSE06": 14.0, "DD-r²SCAN": 13.8, "r²SCAN": 13.8}, {"member": "Y on a site of Zr", "HSE06": 6.6, "DD-r²SCAN": 6.6, "r²SCAN": 6.6}], "agreement": {"margin": 0.7, "all methods": {"on_each_member's_sign": {"agree": 3, "disagree": 0}, "on_each_pair's_order": {"agree": 3, "disagree": 0}}, "DD-r²SCAN against HSE06": {"on_each_member's_sign": {"agree": 3, "disagree": 0}, "on_each_pair's_order": {"agree": 3, "disagree": 0}, "mean_difference": -0.167, "mean_absolute_difference_as_percent_of_the_mean_size": 2.2, "mean_absolute_difference_in_changes_between_members_as_percent_of_their_mean_size": 1.8}, "r²SCAN against HSE06": {"on_each_member's_sign": {"agree": 3, "disagree": 0}, "on_each_pair's_order": {"agree": 3, "disagree": 0}, "mean_difference": -0.133, "mean_absolute_difference_as_percent_of_the_mean_size": 1.7, "mean_absolute_difference_in_changes_between_members_as_percent_of_their_mean_size": 1.2}}}]}